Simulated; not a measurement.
{"film": "amorphous In–Ga–Zn oxide (In:Ga:Zn = 2:1:1)", "defect": "one F in place of an O", "series": "F atoms in place of O in amorphous In–Ga–Zn oxide (In:Ga:Zn = 2:1:1), from site to site", "method": "Plane-wave PAW DFT in our DFT code, at the one k-point (¼, ¼, ¼) and at the film's own fixed lattice. r²SCAN found the structures, with the middle of a smooth cutoff at 330 eV in the searches and then at 540 eV. HSE06, DD-PBE0 and HISS are single points at those structures, at 510 eV. DD-PBE0 has 1/ε∞ = 0.267 of exact exchange, by the film's calculated ε∞, and HISS is a double range-separated hybrid. An even number of electrons was relaxed without spin, and then tested for a lower magnetic state in r²SCAN, but not in the hybrids. \"HSE06, relaxed\" is no single point, but has each structure converged again in HSE06. At each charge DFT relaxed starting structures about the site. Where a first round of those gave a form of the wanted sort, with an even number of electrons, a learned potential proposed more. The lowest form of that sort was taken, which needn't be the lowest in the cell. Where hops were searched, it then settled, step by step, into any lower minimum that it reaches with its charge kept, either over less than 0.2 eV or, if that minimum is no hop away, by a way no higher than its lowest hop. The film wasn't annealed about it. At +1 it's the ion F⁻ at the chosen O's site, or within 2.5 Å of it. At −1, r²SCAN searched for a form that traps two further electrons on metals, of which one lies within 4.2 Å of that site or of the ion. Where there is none, or the level (+1/−1) lies over the conduction edge, it's a shallow donor as far as this search shows, and any such trap is at most metastable. Its starts had the ion at or beside its site, so that form and level are for an ion that has had no time to diffuse away. Parting into a neutral vacancy and a distant ion is often lower, and is estimated apart, where both were calculated. That adds the vacancy's formation energy to that of the added ion that is its cell's lowest in r²SCAN, with no interaction or barrier. Charge 0 wasn't searched, since all three traps of one electron that we tested gave it to the band in a larger cell. A hop moves the defect by over 1.5 Å, or changes which anions are bonded to each other. It keeps its charge all the way, and in r²SCAN has a barrier back of at least 0.15 eV. Ways on which the charge leaves for a band weren't aimed at, and don't count. A move of under 2.5 Å counts only if the ion both loses a metal and gains one. Changing places with an O was hardly searched. A hop may only cross the void that it's in, and leaving that can take several times as much, so the lowest doesn't show how mobile it is. Its hops were aimed at places between the film's atoms. Most leave its own site vacant, though an O may move in. Those by way of a second vacancy, which may be far lower, weren't searched. A hop's barrier is r²SCAN's highest saddle over the start, with no zero-point energy or correction for images. Where it has several, those within 0.1 eV of that one were tested too, and some lower ones, as where its prefactor is large. Its rate adds the waiting time over any of them that lengthens the wait by a quarter or more in some method. An untested one may still be the slowest. A rate is along that one way, and counts no time in any minimum but the start. A hop's end may fall further. A single hop may be undone, so these aren't the activation energies of diffusion. Climbing-image nudged elastic bands (NEBs) ran towards the likeliest neighbouring minima. A saddle was sought at each hump, and any that converged was relaxed down both sides, until saddles, or NEBs with no hump, joined the two ends, or a few rounds had run. The lowest hops found are given, with each sort of end in turn. Rates are from harmonic transition-state theory with quantum modes and no thermal expansion, times Skodje and Truhlar's tunnelling factor for a parabolic barrier. A prefactor is one saddle's rate divided by exp(−barrier/kT), so it includes the zero-point energy, which the barrier leaves out. Every method's rate has r²SCAN's prefactor, in which any other mode within 15 cm⁻¹ of zero counts as 15. The modes are the whole cell's, at the lower cutoff. Structures and charges are r²SCAN's. A way that was still unjoined after a few rounds of NEBs was dropped, unless those put it under every joined hop, in which case more were run. In, Ga and Zn count as bonded to O, F or N within 2.65, 2.35 and 2.5 Å, and to Cl within 0.35 more. Two anions are bonded within 2.1 Å, or 2.3 with Cl. A metal's count of O leaves out an added O₂. Its bond to O is broken or made if it passes that length by 0.15 Å on both sides.", "film's_making": "The film is modelled by 8 cubic, periodic and stoichiometric cells of 171 atoms, with no surface and no hydrogen of their own. A learned potential cooled each from a melt, at 10 K/ps from 1,900 to 700 K, at no pressure. r²SCAN relaxed the cells to zero pressure, though a cube keeps a shear stress of about 1 GPa, and aged them: it put a vacancy (neutral, and +2) or a proton at each O, or a hydride beside each metal atom, relaxed, undid that and relaxed again, and kept any form that was over 0.04 eV lower with no O–O or metal–metal bond. A wider search can still find lower ones. A sputtered or ALD film isn't made so, and its structure may differ.", "known_errors": "At 14 sites of seven such defects in two compositions, r²SCAN's search was repeated with about twice the starts and paths. Two, of F and Cl in an O's place, found lower starts and hadn't ended. Of the others' 14 lowest barriers, eight stayed within 0.05 eV, and six fell, by 3 to 23%, so a lower hop is often missed. Converged again in cells four times as large, in r²SCAN at the lower cutoff, 13 barriers moved by 0.06 eV (root mean square; 4% of their mean), and one of them by about 20%. Another, which moves 26 atoms, didn't converge there. At the same structures, 94 r²SCAN barriers, none of them O₂'s, differed in VASP by 0.05 eV (root mean square; 4% of their mean), and the oxide ion's by 9%. Against the RPA at the same structures, 131 barriers of F, Cl, N₂ and the oxide ion differed by 8% in r²SCAN, 4% in HSE06, 5% in DD-PBE0 and 14% in HISS (root mean squares, over their mean of 1.3 eV). These defects' prefactors weren't tested, and nor was the harmonic approximation.", "lab_check": "We know of no measured barrier or rate that is surely this defect's, so these values are unchecked.", "cell": {"atoms": "In36 Ga18 Zn18 O99", "side_Å": 12.94, "film's_density_g/cm³": 6.1}, "site": "cell 8, site 152 (In3Zn), an O that was chosen at random, apart from its cell's others", "charges": [{"charge": "+1", "start": {"it_is": "a fluoride ion", "its_anions": [{"atom": "F", "its_metals_(and_how_many_O_each_has)": "Zn at 2.12 Å (4 O), In at 2.14 Å (5 O), In at 2.31 Å (6 O)", "Bader_charge_e": -0.81}]}, "search": "18 relaxations at neighbouring places, 16 NEBs and 17 saddles, some of which may be the same", "hops": [{"hop": "F moves to another place", "its_move_Å": 2.55, "its_metals": {"kept": "In", "lost": "InZn", "gained": "InZn"}, "from_its_site_at_the_start_and_the_end_Å": [0.3, 2.4], "an_O_ends_within_1_Å_of_where_it_was": true, "saddles_on_the_way": 1, "film's_change": {"furthest_move": "F by 2.55 Å", "move_over_0.5_Å": "1 F and 2 O", "bonds_broken": "1 In–O and 1 Zn–O", "bonds_made": "1 In–O and 1 Ga–O"}, "saddle": {"its_unstable_mode_moves_most": "O", "its_anions": [{"atom": "F", "its_metals_(and_how_many_O_each_has)": "In at 2.08 Å (5 O), Zn at 2.19 Å (4 O), In at 2.24 Å (5 O)", "Bader_charge_e": -0.79}], "moving_O's_metals": "Zn at 1.87 Å (4 O), In at 2.00 Å (6 O), In at 2.07 Å (5 O)", "atoms_within_3.5_Å_of_the_moving_O_xyz": "O 0.00 0.00 0.00; Zn -1.44 -0.39 -1.12; In 0.66 -0.17 1.88; In 1.60 0.48 -1.23; O -0.02 0.72 -2.56; F 0.96 -1.54 -1.94; O 2.38 0.93 0.97; O -1.55 -0.77 2.38; O -2.93 0.59 -0.43; O -0.16 1.61 2.63; O 2.38 -1.59 1.43; In 1.91 -2.58 -0.41; In -1.14 2.79 1.23; O 3.24 -0.83 -0.99; O -1.72 -1.68 -2.54", "imaginary_wavenumber_cm⁻¹": 132}, "end": {"it_is": "a fluoride ion", "its_anions": [{"atom": "F", "its_metals_(and_how_many_O_each_has)": "Zn at 2.08 Å (4 O), In at 2.21 Å (5 O), In at 2.22 Å (6 O)", "Bader_charge_e": -0.8}]}, "end_over_the_start_eV": {"r²SCAN": 0.65, "HSE06": 0.67, "DD-PBE0": 0.67, "HISS": 0.71, "HSE06, relaxed": 0.67}, "barrier_eV": {"r²SCAN": 1.31, "HSE06": 1.32, "DD-PBE0": 1.33, "HISS": 1.38, "HSE06, relaxed": 1.32}, "barrier's_range_across_methods": {"eV": 0.07, "percent_of_their_mean": 5}, "zero-point_change_eV": 0.02, "rates": {"100 °C": {"prefactor_THz": 4.2, "log10_of_the_rate_per_second": {"r²SCAN": -5.1, "HSE06": -5.2, "DD-PBE0": -5.3, "HISS": -6.0, "HSE06, relaxed": -5.2}, "range_in_decades": 0.9}, "250 °C": {"prefactor_THz": 4.8, "log10_of_the_rate_per_second": {"r²SCAN": 0.0, "HSE06": -0.1, "DD-PBE0": -0.1, "HISS": -0.6, "HSE06, relaxed": 0.0}, "range_in_decades": 0.6}, "400 °C": {"prefactor_THz": 5.1, "log10_of_the_rate_per_second": {"r²SCAN": 2.9, "HSE06": 2.8, "DD-PBE0": 2.7, "HISS": 2.4, "HSE06, relaxed": 2.9}, "range_in_decades": 0.5}}}], "barriers_of_the_other_hops_that_were_found,_in_r²SCAN_at_the_lower_cutoff_eV": [1.81, 2.27], "notes": ["r²SCAN's search also met a minimum 0.60 eV under the start, with the defect 2.9 Å away and 2 of the atoms moved by over 0.5 Å."]}], "note_on_the_runs": "A run of rough relaxations has up to four, with the time of all and the steps of the longest.", "run_times": ["rough r²SCAN relaxations of a search, in our DFT code, 5 runs (171 atoms): 750 to 1,844 s each on 4 vCPUs (AMD EPYC, Intel Xeon).", "rough r²SCAN bands, with their saddles and descents, in our DFT code, 16 runs (171 atoms): 282 to 4,491 s each on 4 vCPUs (AMD EPYC, Intel Xeon).", "r²SCAN saddle search and single point, in our DFT code (171 atoms): 462 s on 8 vCPUs (Intel Xeon).", "single points in HSE06, DD-PBE0, HISS, with the search for lower states, in our DFT code, 2 runs (171 atoms): 44 to 46 s each on one H100.", "HSE06 saddle search and single point, in our DFT code (171 atoms): 30 s on one H100.", "r²SCAN relaxation and single point, in our DFT code (171 atoms): 370 s on 8 vCPUs (Intel Xeon).", "HSE06 relaxation and single point, in our DFT code (171 atoms): 28 s on one H100.", "the whole cell's rough r²SCAN force constants, by finite differences, in our DFT code, 2 runs (171 atoms): 18,176 to 43,592 s each on 4 vCPUs (AMD EPYC, Intel Xeon)."]}